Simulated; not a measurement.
{"series": "Thermal ALD from Mo(N(CH3)2)4 and CH3OH", "what_changes": "the film or its face", "about": "These values are gathered from the members' own records, and the series may have further members that aren't given here. A pair of members is compared in the methods that have both. The methods disagree on it if two put it in opposite orders, each by more than any stated margin, and it's otherwise too close to tell if one is within that margin. Signs are counted likewise. A percentage is null where the mean size is within the margin. Agreement between methods doesn't show that they're right.", "quantities": [{"quantity": "the lowest temperature at which one dose of the precursor by itself leaves a C atom a nm² in broken ligands, in K", "methods_and_checks": ["Our own mean-field simulations of thermal ALD on one face of the film, every 25 °C from 50 to 650 °C, with rate constants from plane-wave DFT: rev-vdW-DF2's structures and vibrations, and each functional's single points. Doses are 10 Pa of the precursor for 2 s and 100 Pa of each co-reactant for 10 s. optB88-vdW is close kin to rev-vdW-DF2, and RPBE has no dispersion, which can give a molecule a false barrier to landing. The model has only the film's own surface and buries free carbon only where a quantity says so, so it can miss the decomposition that ends a real window. It assumes that by-products never return, so that an uphill cycle can run, that a dose of Si or B limits itself, and that just one layer of a compound film can react in a cycle, and mixes freely. It also assumes that H and a co-reactant's own species don't crowd the precursor's, though in DFT's layers they do. Many windows rest on that, so a note gives rev-vdW-DF2's value with shared crowding where it differs. Each cycle has its own list of steps, whose choice can change a carbon-bearing precursor's growth hundreds of times, and decide whether there is any. A full layer can jam, since a step's products need their whole size in it, which can give a false lack of growth. Growth can be very sensitive to those sizes: making one residue 7% smaller cut one cycle's a hundredfold, and giving fragments that differ only in H their own sizes, in place of one, moved some onsets by over 200 K, in several functionals alike. Growth counts as the film's where it's near its composition, the precursor doesn't go on depositing with its residues, and no one foreign solid stays favoured, with over one atom a nm² of its foreign elements on the face, through all the doses (in unlimited growth, the precursor's) of the last cycle, or of most of the last ones where they swing. One usually is after some dose, so a real film may be impure. Growth doesn't count as self-limited where a longer dose of the precursor, or of a co-reactant with Al or Zn, was found to raise the deposit steeply, to several layers. All four functionals put every checked deposition from a halide, a carbonyl or RuO4 too far uphill, by about half of its enthalpy's mean size, so a lack of growth, or etching, may be false even where they agree. This model missed our pass mark against published processes (70% of each outcome right, and temperatures within 50 K, better than guessing their median and 75% in order). So did an earlier version, whose cases guided its changes. It ran at its own doses, on flat faces, and is fitted to no case, but wasn't built blind to any. Growth counted, self-limited or not, at any temperature that the paper tried, unless one foreign solid stayed favoured. The figures are rev-vdW-DF2's. Its new cases are too few for a pass. Of 6 processes that grew the metal, it grew it in 3, but all of those are just old cases with one more dose. In 6 that grew an oxide or a nitride, it grew no metal, but nothing else either. For 7 precursors, its temperatures of decomposition were a mean 219 K from the published ones (42% of the absolute temperature; +162 K with its sign), or 120 K (23%; +40 K) if their carbon can become graphite, against 85 K for guessing their median. Many of the published ones are only upper bounds, and one is disputed. On the old cases, which are no test of the changes, it grew the metal in 19 of the 24 that did (RPBE in 4, and rev-vdW-DF2 in 2 if every adsorbate crowds every other), and wrongly in 3 of the 11 that didn't. It was off by 78 K (16%; +58 K) in 18 lowest reported temperatures of growth, against 47 K for guessing, and by 267 K (50%; +255 K) in 8 of decomposition, or 126 K (24%; +37 K) with graphite, against 86 K. Temperatures outside 50 to 650 °C count as those ends, and without graphite 9 of the 15 precursors didn't decompose below 650 °C. Most of the processes that grew the metal burn the ligands of Ru, Rh or Ir, and none confirms the model's growth from a chloride, or of a silicide or an aluminide. The model also missed our pass mark on published processes for Co, Cu, Ni, Pt, W and four nitrides, with no silicide or aluminide among them. They were listed beforehand, but the model was then changed after runs on closely related cycles, and a few weren't calculated. In rev-vdW-DF2 it grew the metal in 13 of 15 that did (7 if every adsorbate crowds every other, and 4 in RPBE), though two of those were only a Cu precursor's own decomposition. The count stayed at 13 until more of nitrogen's steps were added, which made it 14, but that came after these results had been seen, so the gain is no test. It grew the metal in just 2 of 12 more that had been set aside as poorer tests. It grew a conducting nitride in 2 of 10 that did, and only from 450 °C. Of 28 that gave an oxide, another nitride or nothing, it wrongly grew the conductor in 11 (4 with that crowding), and nothing in 14. With O₂ or O₃ as the only co-reactant, all 12 processes of Co, Cu, Ni and W really gave oxides, but it gave the metal in 7. It was off by a mean 122 K (23% of the absolute temperature; +89 K with its sign) in 11 lowest reported temperatures of growth, most of all on the nitrides, against 79 K for guessing their median. In 11 temperatures of decomposition, many only bounds and none on Cu or Ni, it was off by 264 K (51%; +264 K), or 135 K (26%; +84 K) with graphite, against 66 K. Those figures count as 650 °C the 2 that didn't grow below that, and the 7 that didn't decompose (1 with graphite)."], "members": [{"member": "Mo(110)", "note": "Perhaps lower in rev-vdW-DF2, r²SCAN+rVV10, optB88-vdW and RPBE. The precursor's carbon has no sink in the model's main runs, so any that stays shuts the face, and limits the growth by assumption. A lack of deposition by the precursor alone, or a window's upper end, is therefore no sign that it's stable. In the other limit, if its carbon can also become graphite with no barrier, which may be too easy, the precursor alone first goes on depositing at 525 °C in rev-vdW-DF2. Only bare C atoms and chains become graphite, so any other fragments can jam the face, and delay that by over 100 K. Near or below the simulated amounts of C*, DFT's layers rebuild the face or react, so their saturation is unsure, and a real face may go on reacting.", "rev-vdW-DF2": 323.0, "r²SCAN+rVV10": 323.0, "optB88-vdW": 323.0, "RPBE": 323.0}, {"member": "Mo(111)", "note": "Perhaps lower in rev-vdW-DF2, r²SCAN+rVV10, optB88-vdW and RPBE. The precursor's carbon has no sink in the model's main runs, so any that stays shuts the face, and limits the growth by assumption. A lack of deposition by the precursor alone, or a window's upper end, is therefore no sign that it's stable. In the other limit, if its carbon can also become graphite with no barrier, which may be too easy, the precursor alone first goes on depositing at 225 °C in rev-vdW-DF2. Only bare C atoms and chains become graphite, so any other fragments can jam the face, and delay that by over 100 K.", "rev-vdW-DF2": 323.0, "r²SCAN+rVV10": 323.0, "optB88-vdW": 323.0, "RPBE": 323.0}, {"member": "Mo(321)", "note": "Perhaps lower in rev-vdW-DF2, r²SCAN+rVV10, optB88-vdW and RPBE. In the model all sites are alike, and each fragment and top has the best place that was found, so on this face every site can act as the step's edge, and the terraces have no paths of their own. The precursor's carbon has no sink in the model's main runs, so any that stays shuts the face, and limits the growth by assumption. A lack of deposition by the precursor alone, or a window's upper end, is therefore no sign that it's stable. In the other limit, if its carbon can also become graphite with no barrier, which may be too easy, the precursor alone first goes on depositing at 300 °C in rev-vdW-DF2. Only bare C atoms and chains become graphite, so any other fragments can jam the face, and delay that by over 100 K. Near or below the simulated amounts of C*, DFT's layers rebuild the face or react, so their saturation is unsure, and a real face may go on reacting.", "rev-vdW-DF2": 323.0, "r²SCAN+rVV10": 323.0, "optB88-vdW": 323.0, "RPBE": 323.0}], "agreement": {"margin": 25.0, "all methods but RPBE": {"on_each_member's_sign": {"agree": 3, "disagree": 0}, "on_each_pair's_order": {"agree": 0, "disagree": 0, "too_close_to_tell": 3}}, "all methods": {"on_each_member's_sign": {"agree": 3, "disagree": 0}, "on_each_pair's_order": {"agree": 0, "disagree": 0, "too_close_to_tell": 3}}, "r²SCAN+rVV10 against rev-vdW-DF2": {"on_each_member's_sign": {"agree": 3, "disagree": 0}, "on_each_pair's_order": {"agree": 0, "disagree": 0, "too_close_to_tell": 3}, "mean_difference": 0.0, "mean_absolute_difference_as_percent_of_the_mean_size": 0.0, "mean_absolute_difference_in_changes_between_members_as_percent_of_their_mean_size": null}, "optB88-vdW against rev-vdW-DF2": {"on_each_member's_sign": {"agree": 3, "disagree": 0}, "on_each_pair's_order": {"agree": 0, "disagree": 0, "too_close_to_tell": 3}, "mean_difference": 0.0, "mean_absolute_difference_as_percent_of_the_mean_size": 0.0, "mean_absolute_difference_in_changes_between_members_as_percent_of_their_mean_size": null}, "RPBE against rev-vdW-DF2": {"on_each_member's_sign": {"agree": 3, "disagree": 0}, "on_each_pair's_order": {"agree": 0, "disagree": 0, "too_close_to_tell": 3}, "mean_difference": 0.0, "mean_absolute_difference_as_percent_of_the_mean_size": 0.0, "mean_absolute_difference_in_changes_between_members_as_percent_of_their_mean_size": null}}}, {"quantity": "the lowest temperature at which the precursor by itself goes on depositing if its carbon can also become graphite with no barrier, in K", "methods_and_checks": ["Our own mean-field simulations of thermal ALD on one face of the film, every 25 °C from 50 to 650 °C, with rate constants from plane-wave DFT: rev-vdW-DF2's structures and vibrations, and each functional's single points. Doses are 10 Pa of the precursor for 2 s and 100 Pa of each co-reactant for 10 s. optB88-vdW is close kin to rev-vdW-DF2, and RPBE has no dispersion, which can give a molecule a false barrier to landing. The model has only the film's own surface and buries free carbon only where a quantity says so, so it can miss the decomposition that ends a real window. It assumes that by-products never return, so that an uphill cycle can run, that a dose of Si or B limits itself, and that just one layer of a compound film can react in a cycle, and mixes freely. It also assumes that H and a co-reactant's own species don't crowd the precursor's, though in DFT's layers they do. Many windows rest on that, so a note gives rev-vdW-DF2's value with shared crowding where it differs. Each cycle has its own list of steps, whose choice can change a carbon-bearing precursor's growth hundreds of times, and decide whether there is any. A full layer can jam, since a step's products need their whole size in it, which can give a false lack of growth. Growth can be very sensitive to those sizes: making one residue 7% smaller cut one cycle's a hundredfold, and giving fragments that differ only in H their own sizes, in place of one, moved some onsets by over 200 K, in several functionals alike. Growth counts as the film's where it's near its composition, the precursor doesn't go on depositing with its residues, and no one foreign solid stays favoured, with over one atom a nm² of its foreign elements on the face, through all the doses (in unlimited growth, the precursor's) of the last cycle, or of most of the last ones where they swing. One usually is after some dose, so a real film may be impure. Growth doesn't count as self-limited where a longer dose of the precursor, or of a co-reactant with Al or Zn, was found to raise the deposit steeply, to several layers. All four functionals put every checked deposition from a halide, a carbonyl or RuO4 too far uphill, by about half of its enthalpy's mean size, so a lack of growth, or etching, may be false even where they agree. This model missed our pass mark against published processes (70% of each outcome right, and temperatures within 50 K, better than guessing their median and 75% in order). So did an earlier version, whose cases guided its changes. It ran at its own doses, on flat faces, and is fitted to no case, but wasn't built blind to any. Growth counted, self-limited or not, at any temperature that the paper tried, unless one foreign solid stayed favoured. The figures are rev-vdW-DF2's. Its new cases are too few for a pass. Of 6 processes that grew the metal, it grew it in 3, but all of those are just old cases with one more dose. In 6 that grew an oxide or a nitride, it grew no metal, but nothing else either. For 7 precursors, its temperatures of decomposition were a mean 219 K from the published ones (42% of the absolute temperature; +162 K with its sign), or 120 K (23%; +40 K) if their carbon can become graphite, against 85 K for guessing their median. Many of the published ones are only upper bounds, and one is disputed. On the old cases, which are no test of the changes, it grew the metal in 19 of the 24 that did (RPBE in 4, and rev-vdW-DF2 in 2 if every adsorbate crowds every other), and wrongly in 3 of the 11 that didn't. It was off by 78 K (16%; +58 K) in 18 lowest reported temperatures of growth, against 47 K for guessing, and by 267 K (50%; +255 K) in 8 of decomposition, or 126 K (24%; +37 K) with graphite, against 86 K. Temperatures outside 50 to 650 °C count as those ends, and without graphite 9 of the 15 precursors didn't decompose below 650 °C. Most of the processes that grew the metal burn the ligands of Ru, Rh or Ir, and none confirms the model's growth from a chloride, or of a silicide or an aluminide. The model also missed our pass mark on published processes for Co, Cu, Ni, Pt, W and four nitrides, with no silicide or aluminide among them. They were listed beforehand, but the model was then changed after runs on closely related cycles, and a few weren't calculated. In rev-vdW-DF2 it grew the metal in 13 of 15 that did (7 if every adsorbate crowds every other, and 4 in RPBE), though two of those were only a Cu precursor's own decomposition. The count stayed at 13 until more of nitrogen's steps were added, which made it 14, but that came after these results had been seen, so the gain is no test. It grew the metal in just 2 of 12 more that had been set aside as poorer tests. It grew a conducting nitride in 2 of 10 that did, and only from 450 °C. Of 28 that gave an oxide, another nitride or nothing, it wrongly grew the conductor in 11 (4 with that crowding), and nothing in 14. With O₂ or O₃ as the only co-reactant, all 12 processes of Co, Cu, Ni and W really gave oxides, but it gave the metal in 7. It was off by a mean 122 K (23% of the absolute temperature; +89 K with its sign) in 11 lowest reported temperatures of growth, most of all on the nitrides, against 79 K for guessing their median. In 11 temperatures of decomposition, many only bounds and none on Cu or Ni, it was off by 264 K (51%; +264 K), or 135 K (26%; +84 K) with graphite, against 66 K. Those figures count as 650 °C the 2 that didn't grow below that, and the 7 that didn't decompose (1 with graphite)."], "members": [{"member": "Mo(110)", "note": "No temperature can be given in RPBE. The precursor's carbon has no sink in the model's main runs, so any that stays shuts the face, and limits the growth by assumption. A lack of deposition by the precursor alone, or a window's upper end, is therefore no sign that it's stable. In the other limit, if its carbon can also become graphite with no barrier, which may be too easy, the precursor alone first goes on depositing at 525 °C in rev-vdW-DF2. Only bare C atoms and chains become graphite, so any other fragments can jam the face, and delay that by over 100 K. Near or below the simulated amounts of C*, DFT's layers rebuild the face or react, so their saturation is unsure, and a real face may go on reacting.", "rev-vdW-DF2": 798.0, "r²SCAN+rVV10": 848.0, "optB88-vdW": 798.0}, {"member": "Mo(111)", "note": "No temperature can be given in RPBE. Perhaps lower in optB88-vdW. With shared crowding, 323 K. The precursor's carbon has no sink in the model's main runs, so any that stays shuts the face, and limits the growth by assumption. A lack of deposition by the precursor alone, or a window's upper end, is therefore no sign that it's stable. In the other limit, if its carbon can also become graphite with no barrier, which may be too easy, the precursor alone first goes on depositing at 225 °C in rev-vdW-DF2. Only bare C atoms and chains become graphite, so any other fragments can jam the face, and delay that by over 100 K.", "rev-vdW-DF2": 498.0, "r²SCAN+rVV10": 523.0, "optB88-vdW": 323.0}, {"member": "Mo(321)", "note": "No temperature can be given in RPBE. With shared crowding, 323 K. In the model all sites are alike, and each fragment and top has the best place that was found, so on this face every site can act as the step's edge, and the terraces have no paths of their own. The precursor's carbon has no sink in the model's main runs, so any that stays shuts the face, and limits the growth by assumption. A lack of deposition by the precursor alone, or a window's upper end, is therefore no sign that it's stable. In the other limit, if its carbon can also become graphite with no barrier, which may be too easy, the precursor alone first goes on depositing at 300 °C in rev-vdW-DF2. Only bare C atoms and chains become graphite, so any other fragments can jam the face, and delay that by over 100 K. Near or below the simulated amounts of C*, DFT's layers rebuild the face or react, so their saturation is unsure, and a real face may go on reacting.", "rev-vdW-DF2": 573.0, "r²SCAN+rVV10": 573.0, "optB88-vdW": 573.0}], "agreement": {"margin": 25.0, "all methods": {"on_each_member's_sign": {"agree": 3, "disagree": 0}, "on_each_pair's_order": {"agree": 3, "disagree": 0}}, "r²SCAN+rVV10 against rev-vdW-DF2": {"on_each_member's_sign": {"agree": 3, "disagree": 0}, "on_each_pair's_order": {"agree": 3, "disagree": 0}, "mean_difference": 25.0, "mean_absolute_difference_as_percent_of_the_mean_size": 4.0, "mean_absolute_difference_in_changes_between_members_as_percent_of_their_mean_size": 16.7}, "optB88-vdW against rev-vdW-DF2": {"on_each_member's_sign": {"agree": 3, "disagree": 0}, "on_each_pair's_order": {"agree": 3, "disagree": 0}, "mean_difference": -58.3, "mean_absolute_difference_as_percent_of_the_mean_size": 9.4, "mean_absolute_difference_in_changes_between_members_as_percent_of_their_mean_size": 58.3}}}, {"quantity": "the width of the film's window of self-limited growth up to 400 °C, in K (25 for each temperature in it)", "methods_and_checks": ["Our own mean-field simulations of thermal ALD on one face of the film, every 25 °C from 50 to 650 °C, with rate constants from plane-wave DFT: rev-vdW-DF2's structures and vibrations, and each functional's single points. Doses are 10 Pa of the precursor for 2 s and 100 Pa of each co-reactant for 10 s. optB88-vdW is close kin to rev-vdW-DF2, and RPBE has no dispersion, which can give a molecule a false barrier to landing. The model has only the film's own surface and buries free carbon only where a quantity says so, so it can miss the decomposition that ends a real window. It assumes that by-products never return, so that an uphill cycle can run, that a dose of Si or B limits itself, and that just one layer of a compound film can react in a cycle, and mixes freely. It also assumes that H and a co-reactant's own species don't crowd the precursor's, though in DFT's layers they do. Many windows rest on that, so a note gives rev-vdW-DF2's value with shared crowding where it differs. Each cycle has its own list of steps, whose choice can change a carbon-bearing precursor's growth hundreds of times, and decide whether there is any. A full layer can jam, since a step's products need their whole size in it, which can give a false lack of growth. Growth can be very sensitive to those sizes: making one residue 7% smaller cut one cycle's a hundredfold, and giving fragments that differ only in H their own sizes, in place of one, moved some onsets by over 200 K, in several functionals alike. Growth counts as the film's where it's near its composition, the precursor doesn't go on depositing with its residues, and no one foreign solid stays favoured, with over one atom a nm² of its foreign elements on the face, through all the doses (in unlimited growth, the precursor's) of the last cycle, or of most of the last ones where they swing. One usually is after some dose, so a real film may be impure. Growth doesn't count as self-limited where a longer dose of the precursor, or of a co-reactant with Al or Zn, was found to raise the deposit steeply, to several layers. All four functionals put every checked deposition from a halide, a carbonyl or RuO4 too far uphill, by about half of its enthalpy's mean size, so a lack of growth, or etching, may be false even where they agree. This model missed our pass mark against published processes (70% of each outcome right, and temperatures within 50 K, better than guessing their median and 75% in order). So did an earlier version, whose cases guided its changes. It ran at its own doses, on flat faces, and is fitted to no case, but wasn't built blind to any. Growth counted, self-limited or not, at any temperature that the paper tried, unless one foreign solid stayed favoured. The figures are rev-vdW-DF2's. Its new cases are too few for a pass. Of 6 processes that grew the metal, it grew it in 3, but all of those are just old cases with one more dose. In 6 that grew an oxide or a nitride, it grew no metal, but nothing else either. For 7 precursors, its temperatures of decomposition were a mean 219 K from the published ones (42% of the absolute temperature; +162 K with its sign), or 120 K (23%; +40 K) if their carbon can become graphite, against 85 K for guessing their median. Many of the published ones are only upper bounds, and one is disputed. On the old cases, which are no test of the changes, it grew the metal in 19 of the 24 that did (RPBE in 4, and rev-vdW-DF2 in 2 if every adsorbate crowds every other), and wrongly in 3 of the 11 that didn't. It was off by 78 K (16%; +58 K) in 18 lowest reported temperatures of growth, against 47 K for guessing, and by 267 K (50%; +255 K) in 8 of decomposition, or 126 K (24%; +37 K) with graphite, against 86 K. Temperatures outside 50 to 650 °C count as those ends, and without graphite 9 of the 15 precursors didn't decompose below 650 °C. Most of the processes that grew the metal burn the ligands of Ru, Rh or Ir, and none confirms the model's growth from a chloride, or of a silicide or an aluminide. The model also missed our pass mark on published processes for Co, Cu, Ni, Pt, W and four nitrides, with no silicide or aluminide among them. They were listed beforehand, but the model was then changed after runs on closely related cycles, and a few weren't calculated. In rev-vdW-DF2 it grew the metal in 13 of 15 that did (7 if every adsorbate crowds every other, and 4 in RPBE), though two of those were only a Cu precursor's own decomposition. The count stayed at 13 until more of nitrogen's steps were added, which made it 14, but that came after these results had been seen, so the gain is no test. It grew the metal in just 2 of 12 more that had been set aside as poorer tests. It grew a conducting nitride in 2 of 10 that did, and only from 450 °C. Of 28 that gave an oxide, another nitride or nothing, it wrongly grew the conductor in 11 (4 with that crowding), and nothing in 14. With O₂ or O₃ as the only co-reactant, all 12 processes of Co, Cu, Ni and W really gave oxides, but it gave the metal in 7. It was off by a mean 122 K (23% of the absolute temperature; +89 K with its sign) in 11 lowest reported temperatures of growth, most of all on the nitrides, against 79 K for guessing their median. In 11 temperatures of decomposition, many only bounds and none on Cu or Ni, it was off by 264 K (51%; +264 K), or 135 K (26%; +84 K) with graphite, against 66 K. Those figures count as 650 °C the 2 that didn't grow below that, and the 7 that didn't decompose (1 with graphite)."], "members": [{"member": "Mo(110)", "note": "The precursor's carbon has no sink in the model's main runs, so any that stays shuts the face, and limits the growth by assumption. A lack of deposition by the precursor alone, or a window's upper end, is therefore no sign that it's stable. In the other limit, if its carbon can also become graphite with no barrier, which may be too easy, the precursor alone first goes on depositing at 525 °C in rev-vdW-DF2. Only bare C atoms and chains become graphite, so any other fragments can jam the face, and delay that by over 100 K. Near or below the simulated amounts of C*, DFT's layers rebuild the face or react, so their saturation is unsure, and a real face may go on reacting.", "rev-vdW-DF2": 0.0, "r²SCAN+rVV10": 0.0, "optB88-vdW": 0.0, "RPBE": 0.0}, {"member": "Mo(111)", "note": "The precursor's carbon has no sink in the model's main runs, so any that stays shuts the face, and limits the growth by assumption. A lack of deposition by the precursor alone, or a window's upper end, is therefore no sign that it's stable. In the other limit, if its carbon can also become graphite with no barrier, which may be too easy, the precursor alone first goes on depositing at 225 °C in rev-vdW-DF2. Only bare C atoms and chains become graphite, so any other fragments can jam the face, and delay that by over 100 K.", "rev-vdW-DF2": 0.0, "r²SCAN+rVV10": 0.0, "optB88-vdW": 0.0, "RPBE": 0.0}, {"member": "Mo(321)", "note": "In the model all sites are alike, and each fragment and top has the best place that was found, so on this face every site can act as the step's edge, and the terraces have no paths of their own. The precursor's carbon has no sink in the model's main runs, so any that stays shuts the face, and limits the growth by assumption. A lack of deposition by the precursor alone, or a window's upper end, is therefore no sign that it's stable. In the other limit, if its carbon can also become graphite with no barrier, which may be too easy, the precursor alone first goes on depositing at 300 °C in rev-vdW-DF2. Only bare C atoms and chains become graphite, so any other fragments can jam the face, and delay that by over 100 K. Near or below the simulated amounts of C*, DFT's layers rebuild the face or react, so their saturation is unsure, and a real face may go on reacting.", "rev-vdW-DF2": 0.0, "r²SCAN+rVV10": 0.0, "optB88-vdW": 0.0, "RPBE": 0.0}], "agreement": {"margin": 25.0, "all methods but RPBE": {"on_each_member's_sign": {"agree": 0, "disagree": 0, "too_close_to_tell": 3}, "on_each_pair's_order": {"agree": 0, "disagree": 0, "too_close_to_tell": 3}}, "all methods": {"on_each_member's_sign": {"agree": 0, "disagree": 0, "too_close_to_tell": 3}, "on_each_pair's_order": {"agree": 0, "disagree": 0, "too_close_to_tell": 3}}, "r²SCAN+rVV10 against rev-vdW-DF2": {"on_each_member's_sign": {"agree": 0, "disagree": 0, "too_close_to_tell": 3}, "on_each_pair's_order": {"agree": 0, "disagree": 0, "too_close_to_tell": 3}, "mean_difference": 0.0, "mean_absolute_difference_as_percent_of_the_mean_size": null, "mean_absolute_difference_in_changes_between_members_as_percent_of_their_mean_size": null}, "optB88-vdW against rev-vdW-DF2": {"on_each_member's_sign": {"agree": 0, "disagree": 0, "too_close_to_tell": 3}, "on_each_pair's_order": {"agree": 0, "disagree": 0, "too_close_to_tell": 3}, "mean_difference": 0.0, "mean_absolute_difference_as_percent_of_the_mean_size": null, "mean_absolute_difference_in_changes_between_members_as_percent_of_their_mean_size": null}, "RPBE against rev-vdW-DF2": {"on_each_member's_sign": {"agree": 0, "disagree": 0, "too_close_to_tell": 3}, "on_each_pair's_order": {"agree": 0, "disagree": 0, "too_close_to_tell": 3}, "mean_difference": 0.0, "mean_absolute_difference_as_percent_of_the_mean_size": null, "mean_absolute_difference_in_changes_between_members_as_percent_of_their_mean_size": null}}}]}